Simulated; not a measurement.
{"material": "epitaxial Ba₀.₇₅Sr₀.₂₅O on Si(001), with 6 added O atoms", "what": "A dielectric film's permittivity, and the inverse capacitance of its ideal interface, calculated in r²SCAN+rVV10", "check_against_measurements": "Neither the interface capacitance nor the permittivity was checked against measurements on such a channel. On six capacitors the same method's interface capacitance failed its check, doing worse than guessing. So it is only this model interface's, and shouldn't be taken for a real device's.", "starting_cell": "A slab has 21 Å of the channel, at r²SCAN's lattice from VASP, under 17 Å of the insulator, in a cell of 59 Å² with vacuum on both sides. Hydrogen closes the channel's back, and one of its deep planes is held. An ordered cell stands in for Ba₀.₇₅Sr₀.₂₅O. The film's crystal is of the Fm-3m type, strained in the plane by -0.4%. The channel's top atoms form rows of dimers, with half a layer of Sr in their troughs, and the film begins and ends with a plane of its alkaline-earth oxide. The interface has no added oxygen, or one O on each atom of a dimer (four a cell), or one within each dimer too (six). Each was started at three shifts. r²SCAN in our DFT code (PAW, 500 eV) relaxed 9 slabs, to 0.04 eV/Å. The lowest sound one with each amount of oxygen is kept. The runs that made it aren't among those below.", "relaxation": "r²SCAN+rVV10 in our DFT code relaxed that cell again, to 0.01 eV/Å, on r²SCAN's lattice, at which it leaves the channel in slight tension (about 0.6% in Ge), with no spin and with only its lowest 3 Å held. No atom moved more than 0.27 Å. It wasn't searched for unstable modes.", "warnings": ["The channel is only about 2 to 3 nm thick, so it is a quantum well and not a wafer's inversion layer. The inverse capacitance includes the carriers' depth in it, and so depends on its thickness, on their sign and density, and on whether the interface holds them. In many such cells they spread through the whole well.", "The k-mesh is too coarse to resolve the subbands away from Γ, or any other valleys, and there is no spin–orbit coupling. Neither effect was tested."], "definitions": "The permittivity is along the film's normal. For a film of thickness t, 1/C per area is t/(ε ε₀) plus this one interface's inverse capacitance, and a capacitor's other interface adds its own. t counts from an arbitrary plane between the two sides, at the height 28.59 Å in the structure below, and each Å by which that plane is moved into the film adds 11.29/ε m²/F. A negative value only means that the film acts thinner than t. The added oxide thickness is the same quantity in Å of SiO₂. The channel's quantum capacitance is left out, and is a further term in series, which can be far larger.", "with_relaxed_ions": {"method": "r²SCAN+rVV10, on 4×4 k-points with 0.026 eV of Fermi–Dirac smearing. A charged sheet over the film draws in 3×10¹² electrons per cm², and the values come from a straight line through the potential's change in the film. The ions relax in its field, at 0 K, with the film free along its normal and in shear but clamped in its plane. In a first attempt the gate moved an atom by 0.18 Å, so the stack was relaxed more tightly beforehand. That moved atoms up to 0.02 Å from the structure below, and for these values t counts from 0.45 Å above the highest atom under the film.", "program": "Our DFT code (PAW, 500 eV)", "known_error": "The inverse capacitance depends on the model by several m²/F. Two of CaF₂ on Si(111), with 20 and 30 Å of Si, differ by 3.2. Four of SiO₂ on Si(001), with different bonding, were nearly 5 apart in a trial, which missed our bar of 2.9. The permittivity's error is unknown here. In thicker, unstrained crystalline films on metals it was a median of 4% from measurements, but four of five above 30 were 18 to 110% too high.", "warnings": ["Some of these results are doubtful; see the notes after them."], "why_null": "The film is too thin or uneven for one permittivity, which varies by 55% in its middle.", "errors_from_the_lines_bend_and_any_leak_alone": {"permittivity": 30.0, "inverse_capacitance_m2_per_F": 0.9}, "static_permittivity": null, "inverse_interface_capacitance_m2_per_F": 11.1, "added_oxide_thickness_A": 3.8, "notes_on_the_results": {"warnings": ["The gate stack's results may be inaccurate because the permittivity varies by 55.0% near the middle of the film. Use a thicker film of one material.", "So high a permittivity rests on a soft mode, and is very sensitive to the lattice and the temperature."]}}, "with_frozen_ions": {"method": "r²SCAN+rVV10, on 4×4 k-points with 0.026 eV of Fermi–Dirac smearing. A charged sheet over the film draws in 3×10¹² electrons per cm², and the values come from a straight line through the potential's change in the film. The ions are frozen.", "program": "Our DFT code (PAW, 500 eV)", "known_error": "The inverse capacitance depends on the model by several m²/F. Two of CaF₂ on Si(111), with 20 and 30 Å of Si, differ by 3.2. Four of SiO₂ on Si(001), with different bonding, were nearly 5 apart in a trial, which missed our bar of 2.9. The permittivity's error is unknown here. In thicker, unstrained crystalline films on metals it was 5% too high on average.", "errors_from_the_lines_bend_and_any_leak_alone": {"permittivity": 0.03, "inverse_capacitance_m2_per_F": 0.2}, "electronic_permittivity": 3.87, "inverse_interface_capacitance_m2_per_F": 11.7, "added_oxide_thickness_A": 4.0}, "structure": {"about": "As relaxed above.", "cell_in_the_plane_A": [[7.693, 0.0], [0.0, 7.693]], "symbols": "Si Si Si Si Si Si Si Si Si Si Si Si Si Si Si Si Si Si Si Si Si Si Si Si Si Si Si Si Si Si Si Si Si Si Si Si Si Si Si Si Si Si Si Si Si Si Si Si Si Si Si Si Si Si Si Si Si Si Si Si Si Si Si Si H H H H H H H H O O O O O O Sr Sr Ba Ba O Ba O Ba O O O Ba O Sr O Ba O Sr Ba Ba O Ba O Ba O O O Ba O Sr O Ba O Sr Ba Ba O Ba O Ba O O O Ba O Sr O Ba O Sr", "positions_A": "0.34 3.85 27.68; 0.37 0.00 27.80; 3.52 0.00 27.68; 3.49 3.85 27.80; 0.03 5.80 26.40; 0.03 1.90 26.40; 3.83 5.74 26.40; 3.83 1.95 26.40; 1.93 5.77 25.01; 1.93 1.92 25.01; 5.77 5.77 25.08; 5.77 1.92 25.08; 1.92 3.85 23.66; 1.94 0.00 23.66; 5.77 0.00 23.72; 5.78 3.85 23.72; -0.01 3.85 22.33; -0.01 0.00 22.34; 3.87 0.00 22.33; 3.86 3.85 22.34; -0.01 5.77 20.98; -0.01 1.92 20.98; 3.86 5.77 20.98; 3.86 1.93 20.98; 1.93 5.77 19.63; 1.93 1.92 19.63; 5.77 5.77 19.61; 5.77 1.92 19.61; 1.93 3.85 18.27; 1.93 0.00 18.27; 5.77 0.00 18.25; 5.77 3.85 18.25; 0.01 3.85 16.90; 0.01 0.00 16.90; 3.85 0.00 16.90; 3.85 3.85 16.90; 0.00 5.77 15.54; 0.00 1.92 15.54; 3.85 5.77 15.54; 3.85 1.92 15.54; 1.93 5.77 14.18; 1.93 1.92 14.18; 5.77 5.77 14.19; 5.77 1.92 14.19; 1.92 3.85 12.83; 1.93 0.00 12.83; 5.77 0.00 12.83; 5.77 3.85 12.83; 0.00 3.85 11.47; 0.00 0.00 11.47; 3.85 0.00 11.47; 3.85 3.85 11.47; 0.00 5.77 10.11; 0.00 1.92 10.11; 3.85 5.77 10.11; 3.85 1.92 10.11; 1.92 5.77 8.75; 1.92 1.92 8.75; 5.77 5.77 8.75; 5.77 1.92 8.75; 1.92 3.85 7.41; 1.92 0.00 7.41; 5.77 0.00 7.41; 5.77 3.85 7.41; 0.80 3.85 6.50; 3.05 3.85 6.50; 0.80 0.00 6.50; 3.05 0.00 6.50; 4.64 0.00 6.50; 6.90 0.00 6.50; 4.64 3.85 6.50; 6.90 3.85 6.50; 7.19 3.85 29.04; 7.32 0.00 29.23; 4.37 0.00 29.04; 4.24 3.85 29.22; 1.90 3.85 28.14; 1.96 0.00 28.15; 5.78 5.77 29.35; 5.78 1.93 29.35; 1.94 1.92 45.34; 1.94 5.77 45.34; 0.02 3.84 45.26; -1.90 1.92 45.34; 3.87 0.00 45.26; -1.90 5.77 45.34; 0.01 0.00 45.06; 3.86 3.84 45.06; 1.94 1.91 42.73; 0.02 3.84 42.64; 1.94 5.77 42.73; 0.02 0.00 42.65; -1.91 5.76 42.72; 3.87 0.00 42.64; -1.91 1.93 42.72; 3.87 3.84 42.65; 1.95 1.92 39.92; 1.95 5.77 39.92; 0.02 3.84 39.88; -1.90 1.92 39.93; 3.88 0.00 39.88; -1.90 5.77 39.93; 0.01 0.00 39.86; 3.87 3.84 39.84; 1.89 1.87 37.28; 0.02 3.84 37.19; 1.88 5.82 37.28; 0.03 0.00 37.24; -1.95 5.73 37.21; 3.89 0.00 37.19; -1.95 1.97 37.21; 3.93 3.84 37.23; 1.95 1.92 34.56; 1.96 5.77 34.57; 0.02 3.84 34.41; -1.89 1.92 34.42; 3.89 0.00 34.41; -1.89 5.77 34.42; 0.01 0.00 34.47; 3.88 3.84 34.47; 1.91 1.90 31.98; 0.20 3.84 31.71; 1.90 5.80 31.98; 0.14 -0.01 31.83; -1.94 5.74 31.70; 3.70 0.00 31.71; -1.96 1.97 31.71; 3.80 3.84 31.84"}, "run_times": ["r²SCAN+rVV10 relaxation of the stack in our DFT code (128 atoms): 451 s on 16 vCPUs (AMD EPYC).", "r²SCAN+rVV10 gating of the stack with frozen ions in our DFT code (128 atoms): 500 s on 16 vCPUs (AMD EPYC).", "r²SCAN+rVV10 gating of the stack with relaxed ions in our DFT code, 2 runs (128 atoms): 2,937 to 2,943 s each on 32 vCPUs (AMD EPYC)."]}